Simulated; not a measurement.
{"formula": "Sc5Ru6Sb", "space_group": "Immm", "property": "plasma frequency and Fermi velocity", "method": {"name": "r²SCAN", "program": "The DFT code and BoltzTraP2 26.3.1", "known_error": "In our tests on 28 metals, its plasma frequencies missed the measured ones by 13% in the median and were mostly too high, most of all in the magnets Fe and FeSn, at 1.7 and 2.6 times the measured."}, "notes": ["BoltzTraP2 interpolated the bands from 1178 irreducible k-points. The sums over the Fermi surface are at 300 K, without spin–orbit coupling. The plasma frequency is Drude's, unscreened. All electrons are taken to have one mean free path λ, which isn't calculated. Correlations that make electrons heavier are left out."], "values": {"plasma_frequency_eV": 3.95, "rms_fermi_velocity_1e5_m_per_s": 4.56, "resistivity_times_mean_free_path_1e-16_ohm_m2": 16.1, "lowest_plasma_frequency_eV": 3.18, "highest_plasma_frequency_eV": 5.06, "resistivity_times_mean_free_path_along_best_axis_1e-16_ohm_m2": 10.7, "resistivity_times_mean_free_path_along_worst_axis_1e-16_ohm_m2": 23.4}, "structure": {"cell": {"a": 4.505, "b": 6.4, "c": 13.509}, "sites": [["Sc", "2a", 0, 0, 0], ["Sc", "4i", 0, 0, 0.3365], ["Sc", "4j", 0.5, 0, 0.1683], ["Ru", "4h", 0, 0.2484, 0.5], ["Ru", "8l", 0, 0.2509, 0.165], ["Sb", "2d", 0.5, 0, 0.5]], "relaxed_in": "r²SCAN", "starting_structure": "a guess, made by putting other elements into another crystal's structure, and relaxing or resizing it with learned potentials"}, "ground_state": {"method": "r²SCAN", "program": "dft", "energy_above_hull_meV_per_atom": 0, "magnetic_order": "none"}, "notes_on_the_results": {"notes": ["The plasma frequency is 5.06 eV along b, 3.31 along a and 3.18 along c, with a root mean square of 3.95. On their own k-mesh, these sums have 0.47 states per eV and atom at the Fermi level.", "The resistivity times λ is 10.7 × 10⁻¹⁶ Ω m² along b, 20.1 along a and 23.4 along c, with a harmonic mean of 16.1."]}, "run_times": {"this_property": ["r²SCAN single point with band energies, 7 runs (12 atoms, 240 k-points): from 9 s (bands at 77 k-points) to 39 s (bands at 1,178 k-points) on 16 vCPUs (AMD EPYC), summing to 2.5 min.", "BoltzTraP2, band interpolation and Boltzmann transport, 4 runs (12 atoms, 8 bands): from 4 s (77 irreducible k-points) to 9 s (1,178 irreducible k-points) on 4 vCPUs (AMD EPYC), summing to 21 s.", "Together these used 42 vCPU-minutes."]}}